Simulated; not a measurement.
{"formula": "Cs2(OH)At", "space_group": "P2_1/m", "property": "band gap", "method": {"name": "HSE06, without phonons or spin–orbit coupling, but for the values that name the coupling", "program": "dft", "known_error": "We have no test against measurement on compounds of Po or At, and in our tests on 56 of Tl, Pb or Bi, HSE06 without spin–orbit coupling missed the measured gap by 0.5 eV on average, and was usually too wide."}, "notes": ["The change that spin–orbit coupling makes to the gap is from HSE06 made self-consistent with it.", "In our tests on 16 gaps under 4 eV, HSE06 with the coupling was 0.2 eV narrower than measured on average, and it can be 1 eV narrower in an ionic crystal.", "Coordinates of k are in the reciprocal axes of the conventional cell.", "The remaining notes are on the crystal's structure and ground state.", "Nearly all the compounds of At from which the hull is built are copies of like elements' compounds, so a missing competing phase is likelier than usual.", "Spin–orbit coupling, left out unless a result names it, is strong in At. In our r²SCAN tests it raised four astatides' formation energies by 0.2 eV per At atom, lowered KAtF₄'s by as much, and narrowed the astatides' gaps by up to 0.9 eV."], "values": {"band_gap_eV": 3.9, "gap_type": "direct", "valence_top_at": "Γ", "conduction_bottom_at": "Γ", "least_direct_gap_eV": 3.9, "band_gap_with_spin_orbit_eV": 3.29, "least_direct_gap_with_spin_orbit_eV": 3.29}, "structure": {"cell": {"a": 7.803, "b": 4.682, "c": 10.081, "beta": 109.5}, "sites": [["Cs", "2e", 0.1917, 0.25, 0.3639], ["Cs", "2e", 0.2053, 0.25, 0.9688], ["O", "2e", 0.8231, 0.25, 0.8373], ["H", "2e", 0.6917, 0.25, 0.8006], ["At", "2e", 0.6635, 0.25, 0.3015]], "relaxed_in": "r²SCAN+rVV10", "starting_structure": "a guess, made by putting other elements into another crystal's structure, with its cell estimated from like compounds, by learned potentials and a fit to DFT's volumes"}, "ground_state": {"method": "r²SCAN+rVV10", "program": "dft", "energy_above_hull_meV_per_atom": 23, "band_gap_eV": 3.35, "band_gap_with_spin_orbit_eV": 2.84, "magnetic_order": "none"}, "notes_on_the_results": {"notes": ["The valence bands are as high at the zone-boundary point k = (0.5, 0, 0), to within 0.01 eV."]}, "run_times": {"this_property": ["HSE06 single point with band energies, 2 runs (10 atoms): 13 s (12 k-points, bands at 1 k-point) and 30 s (18 k-points, bands at 8 k-points) on 16 vCPUs (Intel Xeon).", "HSE06+SOC single point with band energies (10 atoms, 12 k-points, bands at 1 k-point): 5.3 min on 16 vCPUs (Intel Xeon).", "Together these used 96 vCPU-minutes."]}}